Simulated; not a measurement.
{"material": "P4/nmm Ba₂OTe(001) on I222 Ag₂BaSnSe₄(001)", "family": "junctions of semiconductors and insulators", "design": {"substrate": "Ag2BaSnSe4", "film": "Ba2OTe", "fit": 1}, "method": "One abrupt interface between two stoichiometric slabs in vacuum, at 0 K, with the film strained to the substrate. Indices are on the axes of each space group's standard setting. Each crystal was relaxed beforehand in r²SCAN+rVV10 in VASP. The learned potential PET-MAD ranked its faces and endings, and with D3 chose the arrangement, and but for magnetic metals and some other magnets set the film's thinning and inner displacements and each slab's far face, which DFT holds as they are. r²SCAN+rVV10 in our DFT code (PAW, 480 eV, dipole correction) relaxed up to 6 Å on each side of the interface, and the same atoms of each slab alone, for up to three pairs of endings. The values are those of the pair with the highest work of separation less the cost of its two cuts, which is the potential's less what the bare slabs gain in DFT. Band edges are those of the unstrained bulk crystals in HSE06, plus any spin–orbit shift from r²SCAN in VASP, lined up by the atoms' potentials in each slab's middle, and followed to the interface along any field there.", "check_against_measurements": {"summary": "The valence offsets were compared with published measurements on 103 pairs, whatever face was measured, and the conduction offsets on 40, many of them derived from measured gaps. They were 0.91 and 0.93 eV off (root mean square). Half of the valence offsets were within 0.38 eV, but 19 missed by over 1 eV, and the worst by 3.9 eV. Sorted afterwards, those with a face that is said to be made neutral by a partly filled plane, or with a warning of a field, did no better than predicting no change, and those with a gap of over 6 eV were about 1.2 eV off. The work and the dipole are unchecked. About a fifth of the library was added after this comparison: most of its magnets, ordered alloys and semimetals, every crystal of over 24 atoms, and those with Pr, Nd or a noble gas.", "properties": {"valence offset": {"bar": "missed, with a mean error in a change of 0.92 eV, against a bar of 0.35 and 1.76 for predicting no change", "least_change_taken_as_resolved": "0.95 eV"}, "conduction offset": {"bar": "missed, with a mean error in a change of 0.70 eV, against a bar of 0.35 and 1.42 for predicting no change", "least_change_taken_as_resolved": "0.95 eV"}}}, "warnings": ["Nothing tests how far the two crystals would react in time, or whether this interface could be grown. Other faces, endings or oxygen contents can give very different values."], "substrate": {"formula": "Ag2BaSnSe4", "space_group": "I222", "lattice_lengths_A": [7.139, 7.479, 8.349], "face": "(001)", "cells_in_the_ending": 1, "outer_planes_before_relaxing": "AgSe₂, BaSn at 1.5 Å, AgSe₂ at 3.0 Å", "on_the_relaxed_bare_face": "each element's outermost atom lies at a depth of 0.0 Å for Se, 0.2 Å for Ag, 1.3 Å for Sn and 1.6 Å for Ba", "hse06_gap_eV": 0.87, "r2scan_rvv10_gap_without_spin_orbit_coupling_eV": 0.39, "spin_orbit_coupling_included": true, "bare_ionisation_energy_eV": 4.87, "bare_electron_affinity_eV": 4.0}, "film": {"formula": "Ba2OTe", "space_group": "P4/nmm", "lattice_lengths_A": [5.042, 5.042, 9.982], "face": "(001)", "cells_in_the_ending": 1, "outer_planes_before_relaxing": "Ba, Te at 0.4 Å, O at 2.4 Å", "on_the_relaxed_bare_face": "each element's outermost atom lies at a depth of 0.0 Å for Ba, 0.3 Å for Te and 2.4 Å for O", "note": "The lattice lengths are the unstrained crystal's, and the bare levels the strained film's.", "hse06_gap_eV": 2.42, "r2scan_rvv10_gap_without_spin_orbit_coupling_eV": 2.1, "spin_orbit_coupling_included": true, "bare_ionisation_energy_eV": 4.5, "bare_electron_affinity_eV": 2.09}, "fit": "2 cells of Ba₂OTe(001) on 1 of Ag₂BaSnSe₄(001), with [1-10] along [100], in 53.4 Å² and 80 atoms; the film is strained by +4.9% and +0.1% in the plane and −0.8% along its normal", "values": {"valence_offset_eV": -0.71, "conduction_offset_eV": 0.84, "work_of_separation_J_per_m2": 0.38, "shortest_distance_across_A": 2.83, "interface_dipole_eV": -1.08, "alignment": "straddling (type I), with the lower conduction edge in Ag₂BaSnSe₄ and the higher valence edge in Ag₂BaSnSe₄"}, "standard_errors": {}, "definitions": {"valence_offset_eV": "The film's valence edge less the substrate's.", "conduction_offset_eV": "The film's conduction edge less the substrate's.", "work_of_separation_J_per_m2": "The energy to part the interface into two relaxed slabs, with the film still strained.", "shortest_distance_across_A": "The shortest distance between an atom of the substrate and one of the film.", "interface_dipole_eV": "How far joining raises the film's levels against the substrate's, from where a common vacuum level puts them."}, "search": ["the learned potential PET-MAD, with D3's dispersion, relaxed 32 placings, and has a work of separation of 0.35 J/m² for this one", "Ag₂BaSnSe₄ ends, before relaxing and in one cell of its face, in AgSe₂, BaSn at 1.5 Å, AgSe₂ at 3.0 Å", "Ba₂OTe ends, before relaxing and in one cell of its face, in Ba, Te at 0.4 Å, O at 2.4 Å"], "other_endings": [], "bonding": "shortest distance across 2.83 Å (Te–Ag, the film's atom first); contacts within 1.17 times their covalent radii and 0.7 Å of both atoms' shortest: Te–Ag 1.9 per nm² at 2.83 Å, Ba–Se 3.7 per nm² at 3.34–3.52 Å", "structure": {"cell_A": [[7.139, 0.0, 0.0], [0.0, 7.479, 0.0], [0.0, 0.0, 57.6]], "symbols": "Ag Se Se Ba Sn Se Se Ag Ag Se Se Ba Sn Se Se Ag Ag Se Se Ba Sn Se Se Ag Ag Se Se Ba Sn Se Se Ag Ag Se Se Ba Sn Se Se Ag Ag Se Se Ba Sn Se Se Ag Ba Te O Ba Ba O Te Ba Ba Te O Ba Ba O Te Ba Ba Te O Ba Ba O Te Ba Ba Te O Ba Ba O Te Ba", "substrate_atoms": 48, "positions_from_the_learned_potential_A": [[7.13, 0.02, 7.29], [5.14, 1.5, 7.14], [1.98, 6.0, 7.13], [7.14, 3.74, 8.75], [3.56, 0.01, 8.46], [4.99, 6.0, 10.0], [2.14, 1.49, 10.01], [0.0, 0.0, 10.21], [3.57, 3.75, 11.25], [1.46, 5.24, 11.34], [5.68, 2.24, 11.34], [3.57, 0.0, 12.78], [0.0, 3.74, 12.78], [1.46, 2.26, 14.23], [5.67, 5.22, 14.23], [3.57, 3.74, 14.27], [0.0, 0.0, 15.46], [5.03, 1.48, 15.5], [2.1, 6.0, 15.5], [0.0, 3.74, 16.95], [3.57, 0.0, 16.95], [5.03, 6.0, 18.4], [2.1, 1.48, 18.4], [0.0, 0.0, 18.44], [3.57, 3.74, 19.63], [1.46, 5.22, 19.67], [5.67, 2.26, 19.67], [3.57, 0.0, 21.13], [0.0, 3.74, 21.13], [1.46, 2.26, 22.58], [5.67, 5.22, 22.58], [3.57, 3.74, 22.62], [0.0, 0.0, 23.81], [5.03, 1.48, 23.85], [2.1, 6.0, 23.85], [0.0, 3.74, 25.3], [3.57, 0.0, 25.3], [5.04, 5.98, 26.75], [2.11, 1.49, 26.76], [7.13, 0.01, 26.82], [3.56, 3.71, 28.12], [1.44, 5.21, 28.12], [5.71, 2.27, 28.15], [3.58, 7.44, 29.28], [0.02, 3.74, 29.66], [1.62, 2.19, 30.91], [5.52, 5.22, 30.96], [3.77, 3.44, 31.72], [4.4, 2.75, 50.47], [0.83, 2.75, 50.15], [4.4, 2.76, 48.1], [2.6, 4.62, 47.23], [2.6, 0.88, 47.23], [0.82, 2.75, 46.38], [4.39, 2.75, 44.29], [0.82, 2.75, 43.95], [4.39, 2.75, 40.63], [0.83, 2.75, 40.29], [4.39, 2.75, 38.21], [2.59, 4.63, 37.32], [2.6, 0.88, 37.3], [0.8, 2.77, 36.5], [4.3, 2.74, 34.43], [0.71, 2.85, 34.06], [0.83, 6.49, 50.47], [4.4, 6.49, 50.15], [0.83, 6.5, 48.1], [6.17, 0.88, 47.23], [6.17, 4.62, 47.23], [4.39, 6.49, 46.38], [0.82, 6.49, 44.29], [4.39, 6.49, 43.95], [0.82, 6.49, 40.63], [4.4, 6.49, 40.29], [0.82, 6.49, 38.21], [6.21, 0.89, 37.35], [6.18, 4.65, 37.37], [4.43, 6.49, 36.48], [0.89, 6.52, 34.52], [4.45, 6.49, 34.08]], "relaxed_positions_A": [[7.13, 0.02, 7.29], [5.14, 1.5, 7.14], [1.98, 6.0, 7.13], [7.14, 3.74, 8.75], [3.56, 0.01, 8.46], [4.99, 6.0, 10.0], [2.14, 1.49, 10.01], [0.0, 0.0, 10.21], [3.57, 3.75, 11.25], [1.46, 5.24, 11.34], [5.68, 2.24, 11.34], [3.57, 0.0, 12.78], [0.0, 3.74, 12.78], [1.46, 2.26, 14.23], [5.67, 5.22, 14.23], [3.57, 3.74, 14.27], [0.0, 0.0, 15.46], [5.03, 1.48, 15.5], [2.1, 6.0, 15.5], [0.0, 3.74, 16.95], [3.57, 0.0, 16.95], [5.03, 6.0, 18.4], [2.1, 1.48, 18.4], [0.0, 0.0, 18.44], [3.57, 3.74, 19.63], [1.46, 5.22, 19.67], [5.67, 2.26, 19.67], [3.57, 0.0, 21.13], [0.0, 3.74, 21.13], [1.46, 2.26, 22.58], [5.67, 5.22, 22.58], [3.57, 3.74, 22.62], [0.0, 0.0, 23.81], [5.03, 1.48, 23.85], [2.1, 6.0, 23.85], [0.0, 3.74, 25.3], [3.57, 0.0, 25.3], [5.03, 5.99, 26.74], [2.1, 1.49, 26.73], [7.12, 0.03, 26.82], [3.54, 3.73, 28.14], [1.43, 5.22, 28.1], [5.68, 2.28, 28.14], [3.54, 7.46, 29.33], [-0.01, 3.77, 29.62], [1.6, 2.24, 30.87], [5.51, 5.25, 30.92], [3.78, 3.43, 31.68], [4.42, 2.74, 50.44], [0.86, 2.74, 50.12], [4.43, 2.75, 48.07], [2.63, 4.61, 47.2], [2.63, 0.87, 47.21], [0.85, 2.74, 46.36], [4.42, 2.74, 44.27], [0.85, 2.74, 43.93], [4.42, 2.74, 40.61], [0.85, 2.74, 40.27], [4.42, 2.74, 38.18], [2.62, 4.62, 37.3], [2.63, 0.87, 37.29], [0.83, 2.75, 36.48], [4.35, 2.7, 34.36], [0.76, 2.81, 34.05], [0.86, 6.48, 50.44], [4.43, 6.48, 50.12], [0.86, 6.49, 48.07], [6.2, 0.87, 47.2], [6.2, 4.61, 47.21], [4.42, 6.48, 46.36], [0.85, 6.48, 44.27], [4.42, 6.48, 43.93], [0.85, 6.48, 40.61], [4.42, 6.48, 40.27], [0.85, 6.48, 38.18], [6.22, 0.87, 37.33], [6.21, 4.63, 37.35], [4.46, 6.47, 36.44], [0.93, 6.5, 34.42], [4.49, 6.47, 34.06]], "largest_force_eV_per_A": 0.029}, "run_times": ["structure search with the learned potential PET-MAD and D3 (80 atoms): 178 s on 16 vCPUs (AMD EPYC).", "r²SCAN+rVV10 potentials and edges of a bulk crystal in our DFT code, 2 runs (8 atoms): 6 to 8 s each on 16 vCPUs (AMD EPYC).", "HSE06 band edges of a bulk crystal in our DFT code, 2 runs (8 atoms): 8 to 16 s each on 16 vCPUs (AMD EPYC).", "r²SCAN+rVV10 relaxation of a slab in our DFT code, 3 runs (32 to 80 atoms): 72 to 145 s each on 16 vCPUs (AMD EPYC, Intel Xeon).", "r²SCAN+rVV10 single point of a slab in our DFT code, 3 runs (32 to 80 atoms): 35 to 345 s each on 16 vCPUs (AMD EPYC, Intel Xeon)."]}